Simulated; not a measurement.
{"material": "Cmcm Zr₃AlN(001) on F-43m AlSb(110)", "family": "metals on semiconductors and insulators", "design": {"substrate": "AlSb", "film": "Zr3AlN", "fit": 1}, "method": "One abrupt interface between two stoichiometric slabs in vacuum, at 0 K, with the film strained to the substrate. Indices are on the axes of each space group's standard setting. Each crystal was relaxed beforehand in r²SCAN+rVV10 in VASP. The learned potential PET-MAD ranked its faces and endings, and with D3 chose the arrangement, and but for magnetic metals and some other magnets set the film's thinning and inner displacements and each slab's far face, which DFT holds as they are. r²SCAN+rVV10 in our DFT code (PAW, 480 eV, dipole correction) relaxed up to 6 Å on each side of the interface, and the same atoms of each slab alone, for up to three pairs of endings. The values are those of the pair with the highest work of separation less the cost of its two cuts, which is the potential's less what the bare slabs gain in DFT. Band edges are those of the unstrained bulk crystals in HSE06, plus any spin–orbit shift from r²SCAN in VASP, lined up by the atoms' potentials in each slab's middle, and followed to the interface along any field there.", "check_against_measurements": {"summary": "The barriers were compared with published measurements on 249 pairs, whatever face was measured and with a pair's two barriers related by its measured gap, and were 0.45 eV off for electrons and 0.53 for holes (root mean square), with the largest misses on wide gaps. Their differences between two substrates under one metal beat predicting none, though for electrons only narrowly without the gaps of over 5 eV, but those between two metals on one substrate didn't: they were 0.44 eV off against 0.38, though 70% of those measured at 0.2 eV or more had the right sign. The works were compared with those of 62 pairs, mostly from liquid drops on ceramics or glass and then raised by 28% (the median by which the solid metals' calculated surface energies exceed their liquids' measured surface tensions), and were 0.76 J/m² too high on average, most of all on nitrides, SiC and diamond, and their differences were worse than predicting none (1.04 against 0.54 J/m²). The dipole is unchecked. Where two metals' barriers were calculated to differ by 0.65 eV or more, the measured difference was typically a third of that, so a ranking of metals is the calculation's, and may not hold in real contacts. The 25 electron barriers that were calculated at 0.6 eV or less, with 1.5 eV or more for holes, were 0.5 eV too low on average. About a fifth of the library was added after this comparison: most of its magnets, ordered alloys and semimetals, every crystal of over 24 atoms, and those with Pr, Nd or a noble gas. Eleven electron barriers with those metals, seven of them Cr's, were then 0.77 eV off, or 0.43 without Cr on BN, which was 2.2 eV too low. Three more were stopped unfinished.", "properties": {"electron barrier": {"bar": "missed, with an error in a change of substrate of 0.63 eV, against a bar of 0.40 and 1.31 for predicting no change", "least_change_taken_as_resolved": "0.65 eV"}, "hole barrier": {"bar": "missed, with an error in a change of substrate of 0.80 eV, against a bar of 0.40 and 1.71 for predicting no change", "least_change_taken_as_resolved": "0.8 eV"}}, "failed": {"a barrier's change between two metals on one substrate": "an error of 0.44 eV, against a bar of 0.40 and 0.38 for predicting no change", "work of separation": "an error in a change of 1.04 J/m², against a bar of 0.45 and 0.54 for predicting no change"}}, "known_limit": "Against measurements of liquid metals on crystals with a gap, this method's works of separation did worse than predicting no change. They are those of ideal, clean faces, and can be many times the measured ones, above all on diamond, SiC and nitrides. Our DFT code often warns that a k-mesh, which is shifted off Γ, lacks the crystal's symmetry. For 107 bulk crystals with that warning, the HSE06 gaps were within 0.1 eV of VASP's. Its effect on the slabs is untested.", "warnings": ["Nothing tests how far the two crystals would react in time, or whether this interface could be grown. Other faces, endings or oxygen contents can give very different values."], "caution": "Some of these results are doubtful; see the notes after them.", "substrate": {"formula": "AlSb", "space_group": "F-43m", "lattice_lengths_A": [6.165, 6.165, 6.165], "face": "(110)", "cells_in_the_ending": 1, "outer_planes_before_relaxing": "AlSb, AlSb at 2.2 Å", "on_the_relaxed_bare_face": "each element's outermost atom lies at a depth of 0.0 Å for Sb and 0.8 Å for Al", "hse06_gap_eV": 1.55, "r2scan_rvv10_gap_without_spin_orbit_coupling_eV": 1.45, "spin_orbit_coupling_included": true, "bare_ionisation_energy_eV": 5.07, "bare_electron_affinity_eV": 3.51}, "film": {"formula": "Zr3AlN", "space_group": "Cmcm", "lattice_lengths_A": [3.361, 11.527, 8.983], "face": "(001)", "cells_in_the_ending": 1, "outer_planes_before_relaxing": "ZrAl, Zr at 1.9 Å, N at 2.2 Å, Zr at 2.6 Å", "on_the_relaxed_bare_face": "each element's outermost atom lies at a depth of 0.0 Å for Al, 0.2 Å for Zr and 2.3 Å for N", "note": "The lattice lengths are the unstrained crystal's, and the bare levels the strained film's.", "bare_work_function_eV": 3.83}, "fit": "7 cells of Zr₃AlN(001) on 5 of AlSb(110), with [1-10] along [001], in 134.4 Å² and 215 atoms; the film is strained by +3.0% and −3.8% in the plane and +0.7% along its normal", "values": {"electron_barrier_eV": 1.02, "hole_barrier_eV": 0.53, "work_of_separation_J_per_m2": 1.74, "shortest_distance_across_A": 2.65, "interface_dipole_eV": -0.71}, "standard_errors": {}, "definitions": {"electron_barrier_eV": "The substrate's conduction edge less the Fermi level.", "hole_barrier_eV": "The Fermi level less the substrate's valence edge.", "work_of_separation_J_per_m2": "The energy to part the interface into two relaxed slabs, with the film still strained.", "shortest_distance_across_A": "The shortest distance between an atom of the substrate and one of the film.", "interface_dipole_eV": "How far joining raises the film's levels against the substrate's, from where a common vacuum level puts them."}, "search": ["the learned potential PET-MAD, with D3's dispersion, relaxed 32 placings of 2 pairs of endings, and has a work of separation of 1.71 J/m² for this one", "AlSb ends, before relaxing and in one cell of its face, in AlSb, AlSb at 2.2 Å", "Zr₃AlN ends, before relaxing and in one cell of its face, in ZrAl, Zr at 1.9 Å, N at 2.2 Å, Zr at 2.6 Å"], "other_endings": ["in the same DFT with Zr₃AlN ending in Zr, N at 0.4 Å, Zr at 0.8 Å, ZrAl at 2.6 Å, which ranks 0.12 J/m² behind: electron barrier 0.94 eV, hole barrier 0.62 eV, dipole −0.81 eV and work of separation 1.63 J/m², with a bare work function of 3.64 eV for Zr₃AlN and Zr–Al nearest across (its joined cell's furthest atom, of Al, moved 1.34 Å; less sure, for a rearranged joined cell)"], "bonding": "shortest distance across 2.65 Å (Al–Al, the film's atom first); contacts within 1.17 times their covalent radii and 0.7 Å of both atoms' shortest: Al–Al 5.2 per nm² at 2.65–2.81 Å, Zr–Al 7.4 per nm² at 2.69–3.10 Å, Al–Sb 3.0 per nm² at 2.73–3.00 Å, Zr–Sb 7.4 per nm² at 2.84–3.41 Å", "structure": {"cell_A": [[0.0, 6.165, 0.0], [-21.797, 0.0, 0.0], [0.0, 0.0, 50.4]], "symbols": "Al Sb Al Sb Al Sb Al Sb Al Sb Al Sb Al Sb Al Sb Al Sb Al Sb Al Sb Al Sb Al Sb Al Sb Al Sb Al Sb Al Sb Al Sb Al Sb Al Sb Al Sb Al Sb Al Sb Al Sb Al Sb Al Sb Al Sb Al Sb Al Sb Al Sb Al Sb Al Sb Al Sb Al Sb Al Sb Al Sb Al Sb Al Sb Al Sb Al Sb Al Sb Al Sb Al Sb Al Sb Al Sb Al Sb Al Sb Al Sb Al Sb Al Sb Al Sb Al Sb Al Sb Al Sb Al Sb Zr N Zr Zr Al Zr N Zr Zr Al Zr N Zr Zr Al Zr N Zr Zr Al Zr N Zr Zr Al Zr N Zr Zr Al Zr N Zr Zr Al Zr N Zr Zr Al Zr N Zr Zr Al Zr N Zr Zr Al Zr N Zr Zr Al Zr N Zr Zr Al Zr N Zr Zr Al Zr N Zr Zr Al Zr N Zr Zr Al Zr N Zr Zr Al Zr N Zr Zr Al Zr N Zr Zr Al Zr N Zr Zr Al Zr N Zr Zr Al Zr N Zr Zr Al", "substrate_atoms": 110, "positions_from_the_learned_potential_A": [[-17.44, 0.49, 8.14], [-15.26, 1.73, 7.33], [-15.26, 3.06, 9.66], [-17.44, 4.61, 9.79], [-17.44, 0.02, 11.95], [-15.26, 1.57, 11.91], [-15.26, 3.08, 14.11], [-17.44, 4.62, 14.11], [-17.44, 0.0, 16.29], [-15.26, 1.54, 16.29], [-15.26, 3.08, 18.47], [-17.44, 4.62, 18.47], [-17.44, 0.0, 20.65], [-15.26, 1.54, 20.65], [-15.26, 3.08, 22.83], [-17.44, 4.62, 22.83], [-17.43, 0.13, 24.9], [-15.19, 1.53, 24.97], [-15.15, 3.29, 26.95], [-17.4, 4.75, 27.03], [-16.89, 5.91, 29.36], [-15.68, 2.16, 29.3], [-13.08, 0.49, 8.14], [-10.9, 1.73, 7.33], [-10.9, 3.06, 9.66], [-13.08, 4.61, 9.79], [-13.08, 0.02, 11.95], [-10.9, 1.57, 11.91], [-10.9, 3.08, 14.11], [-13.08, 4.62, 14.11], [-13.08, 0.0, 16.29], [-10.9, 1.54, 16.29], [-10.9, 3.08, 18.47], [-13.08, 4.62, 18.47], [-13.08, 0.0, 20.65], [-10.9, 1.54, 20.65], [-10.9, 3.08, 22.83], [-13.08, 4.62, 22.83], [-13.05, 6.07, 25.09], [-10.95, 1.56, 24.99], [-11.04, 3.16, 27.13], [-13.09, 4.85, 27.48], [-13.33, 0.98, 30.27], [-10.75, 1.4, 29.13], [-8.73, 0.49, 8.14], [-6.54, 1.73, 7.33], [-6.54, 3.06, 9.66], [-8.72, 4.61, 9.79], [-8.72, 0.02, 11.95], [-6.54, 1.57, 11.91], [-6.54, 3.08, 14.11], [-8.72, 4.62, 14.11], [-8.72, 0.0, 16.29], [-6.54, 1.54, 16.29], [-6.54, 3.08, 18.47], [-8.72, 4.62, 18.47], [-8.72, 0.0, 20.65], [-6.54, 1.54, 20.65], [-6.54, 3.08, 22.83], [-8.72, 4.62, 22.83], [-8.77, 0.04, 24.97], [-6.51, 1.45, 24.95], [-6.52, 3.04, 27.04], [-8.72, 4.5, 27.01], [-8.72, 5.85, 29.23], [-6.58, 1.58, 29.23], [-4.37, 0.49, 8.14], [-2.18, 1.73, 7.33], [-2.18, 3.06, 9.66], [-4.36, 4.61, 9.79], [-4.36, 0.02, 11.95], [-2.18, 1.57, 11.91], [-2.18, 3.08, 14.11], [-4.36, 4.62, 14.11], [-4.36, 0.0, 16.29], [-2.18, 1.54, 16.29], [-2.18, 3.08, 18.47], [-4.36, 4.62, 18.47], [-4.36, 0.0, 20.65], [-2.18, 1.54, 20.65], [-2.18, 3.08, 22.83], [-4.36, 4.62, 22.83], [-4.35, 6.08, 25.09], [-2.21, 1.49, 24.98], [-2.26, 2.99, 27.15], [-4.38, 4.56, 27.37], [-4.06, 4.53, 30.16], [-2.78, 1.2, 29.14], [-0.01, 0.49, 8.14], [-19.62, 1.73, 7.33], [-19.62, 3.06, 9.66], [-21.8, 4.61, 9.79], [-0.0, 0.02, 11.95], [-19.62, 1.57, 11.91], [-19.62, 3.08, 14.11], [-21.8, 4.62, 14.11], [0.0, 0.0, 16.29], [-19.62, 1.54, 16.29], [-19.62, 3.08, 18.47], [0.0, 4.62, 18.47], [-21.8, 0.0, 20.65], [-19.62, 1.54, 20.65], [-19.62, 3.08, 22.83], [-21.8, 4.62, 22.83], [-0.01, 0.03, 24.95], [-19.64, 1.59, 25.07], [-19.57, 3.2, 27.21], [-0.05, 4.57, 27.06], [-0.44, 5.84, 29.3], [-19.57, 2.65, 29.88], [-15.62, 4.77, 43.07], [-11.34, 2.08, 42.87], [-13.3, 1.05, 42.43], [-14.34, 3.35, 40.52], [-15.27, 6.14, 40.57], [-13.32, 0.97, 38.65], [-11.37, 1.97, 38.29], [-15.64, 4.74, 37.92], [-14.61, 2.36, 36.04], [-13.69, 5.79, 36.05], [-15.65, 4.74, 34.15], [-11.38, 1.99, 33.86], [-13.34, 0.93, 33.34], [-14.27, 3.46, 31.6], [-15.45, 6.09, 31.64], [-18.73, 5.65, 43.07], [-14.45, 2.96, 42.87], [-16.41, 1.93, 42.43], [-17.46, 4.24, 40.52], [-18.38, 0.85, 40.57], [-16.44, 1.85, 38.65], [-14.48, 2.86, 38.29], [-18.75, 5.62, 37.92], [-17.73, 3.26, 36.04], [-16.81, 0.47, 36.05], [-18.75, 5.58, 34.09], [-14.47, 2.86, 33.78], [-16.42, 1.84, 33.54], [-17.44, 3.99, 31.5], [-18.28, 0.7, 31.54], [-0.05, 0.37, 43.07], [-17.56, 3.84, 42.87], [-19.53, 2.82, 42.43], [-20.57, 5.12, 40.52], [-21.5, 1.73, 40.57], [-19.55, 2.73, 38.65], [-17.59, 3.74, 38.29], [-0.07, 0.34, 37.92], [-20.82, 4.11, 36.04], [-19.89, 1.35, 36.02], [-0.05, 0.31, 34.15], [-17.59, 3.72, 33.76], [-19.54, 2.64, 33.43], [-20.65, 4.92, 31.58], [-21.57, 1.72, 31.53], [-3.16, 1.25, 43.07], [-20.68, 4.72, 42.87], [-0.84, 3.7, 42.43], [-1.89, 6.0, 40.52], [-2.81, 2.61, 40.57], [-0.87, 3.61, 38.65], [-20.71, 4.62, 38.29], [-3.18, 1.22, 37.92], [-2.19, 5.0, 36.01], [-1.24, 2.22, 36.05], [-3.17, 1.23, 34.08], [-20.7, 4.58, 33.79], [-0.85, 3.56, 33.54], [-1.86, 5.95, 31.62], [-2.38, 2.77, 31.37], [-6.28, 2.13, 43.07], [-1.99, 5.6, 42.87], [-3.96, 4.58, 42.43], [-5.0, 0.71, 40.52], [-5.93, 3.49, 40.57], [-3.98, 4.49, 38.65], [-2.02, 5.5, 38.29], [-6.3, 2.1, 37.92], [-5.25, 5.93, 35.98], [-4.36, 3.13, 35.98], [-6.3, 2.15, 34.03], [-2.05, 5.47, 33.81], [-4.04, 4.44, 33.17], [-4.87, 0.98, 31.49], [-6.33, 3.59, 31.38], [-9.39, 3.01, 43.07], [-5.11, 0.31, 42.87], [-7.07, 5.46, 42.43], [-8.12, 1.59, 40.52], [-9.04, 4.38, 40.57], [-7.09, 5.37, 38.65], [-5.14, 0.21, 38.29], [-9.41, 2.98, 37.92], [-8.35, 0.64, 36.03], [-7.43, 4.01, 36.02], [-9.4, 3.02, 34.14], [-5.12, 0.25, 33.68], [-7.09, 5.44, 33.47], [-8.38, 1.42, 31.5], [-9.08, 4.49, 31.51], [-12.51, 3.89, 43.07], [-8.22, 1.2, 42.87], [-10.19, 0.17, 42.43], [-11.23, 2.47, 40.52], [-12.15, 5.26, 40.57], [-10.21, 0.08, 38.65], [-8.25, 1.09, 38.29], [-12.52, 3.86, 37.92], [-11.51, 1.48, 36.05], [-10.54, 4.89, 36.09], [-12.53, 3.87, 34.22], [-8.25, 1.15, 33.77], [-10.22, 0.09, 33.58], [-11.28, 2.52, 31.7], [-11.89, 5.27, 31.54]], "relaxed_positions_A": [[-17.44, 0.49, 8.14], [-15.26, 1.73, 7.33], [-15.26, 3.06, 9.66], [-17.44, 4.61, 9.79], [-17.44, 0.02, 11.95], [-15.26, 1.57, 11.91], [-15.26, 3.08, 14.11], [-17.44, 4.62, 14.11], [-17.44, 0.0, 16.29], [-15.26, 1.54, 16.29], [-15.26, 3.08, 18.47], [-17.44, 4.62, 18.47], [-17.44, 0.0, 20.65], [-15.26, 1.54, 20.65], [-15.26, 3.08, 22.83], [-17.44, 4.62, 22.83], [-17.43, 0.09, 24.94], [-15.21, 1.54, 24.98], [-15.14, 3.27, 26.99], [-17.41, 4.72, 27.09], [-16.95, 5.96, 29.4], [-15.67, 2.16, 29.36], [-13.08, 0.49, 8.14], [-10.9, 1.73, 7.33], [-10.9, 3.06, 9.66], [-13.08, 4.61, 9.79], [-13.08, 0.02, 11.95], [-10.9, 1.57, 11.91], [-10.9, 3.08, 14.11], [-13.08, 4.62, 14.11], [-13.08, 0.0, 16.29], [-10.9, 1.54, 16.29], [-10.9, 3.08, 18.47], [-13.08, 4.62, 18.47], [-13.08, 0.0, 20.65], [-10.9, 1.54, 20.65], [-10.9, 3.08, 22.83], [-13.08, 4.62, 22.83], [-13.06, 6.09, 25.08], [-10.95, 1.57, 25.0], [-11.03, 3.18, 27.15], [-13.09, 4.88, 27.46], [-13.28, 0.96, 30.3], [-10.73, 1.43, 29.16], [-8.73, 0.49, 8.14], [-6.54, 1.73, 7.33], [-6.54, 3.06, 9.66], [-8.72, 4.61, 9.79], [-8.72, 0.02, 11.95], [-6.54, 1.57, 11.91], [-6.54, 3.08, 14.11], [-8.72, 4.62, 14.11], [-8.72, 0.0, 16.29], [-6.54, 1.54, 16.29], [-6.54, 3.08, 18.47], [-8.72, 4.62, 18.47], [-8.72, 0.0, 20.65], [-6.54, 1.54, 20.65], [-6.54, 3.08, 22.83], [-8.72, 4.62, 22.83], [-8.77, 0.04, 24.98], [-6.51, 1.46, 24.95], [-6.52, 3.01, 27.08], [-8.7, 4.51, 27.02], [-8.74, 5.81, 29.28], [-6.56, 1.57, 29.29], [-4.37, 0.49, 8.14], [-2.18, 1.73, 7.33], [-2.18, 3.06, 9.66], [-4.36, 4.61, 9.79], [-4.36, 0.02, 11.95], [-2.18, 1.57, 11.91], [-2.18, 3.08, 14.11], [-4.36, 4.62, 14.11], [-4.36, 0.0, 16.29], [-2.18, 1.54, 16.29], [-2.18, 3.08, 18.47], [-4.36, 4.62, 18.47], [-4.36, 0.0, 20.65], [-2.18, 1.54, 20.65], [-2.18, 3.08, 22.83], [-4.36, 4.62, 22.83], [-4.36, 6.07, 25.09], [-2.22, 1.47, 24.97], [-2.28, 2.96, 27.14], [-4.38, 4.57, 27.39], [-3.99, 4.61, 30.18], [-2.76, 1.22, 29.2], [-0.01, 0.49, 8.14], [-19.62, 1.73, 7.33], [-19.62, 3.06, 9.66], [-21.8, 4.61, 9.79], [-0.0, 0.02, 11.95], [-19.62, 1.57, 11.91], [-19.62, 3.08, 14.11], [-21.8, 4.62, 14.11], [0.0, 0.0, 16.29], [-19.62, 1.54, 16.29], [-19.62, 3.08, 18.47], [0.0, 4.62, 18.47], [-21.8, 0.0, 20.65], [-19.62, 1.54, 20.65], [-19.62, 3.08, 22.83], [-21.8, 4.62, 22.83], [-0.01, 0.03, 24.96], [-19.63, 1.57, 25.07], [-19.58, 3.14, 27.26], [-0.06, 4.5, 27.01], [-0.61, 5.52, 29.32], [-19.56, 2.7, 29.97], [-15.6, 4.81, 43.13], [-11.32, 2.11, 42.92], [-13.28, 1.09, 42.48], [-14.33, 3.39, 40.57], [-15.25, 6.17, 40.63], [-13.31, 1.0, 38.7], [-11.35, 2.01, 38.34], [-15.62, 4.78, 37.98], [-14.6, 2.39, 36.1], [-13.67, 5.83, 36.09], [-15.63, 4.76, 34.2], [-11.37, 2.02, 33.92], [-13.31, 0.96, 33.4], [-14.27, 3.48, 31.63], [-15.43, 6.13, 31.65], [-18.72, 5.69, 43.13], [-14.43, 2.99, 42.92], [-16.4, 1.97, 42.48], [-17.44, 4.27, 40.57], [-18.37, 0.89, 40.63], [-16.42, 1.88, 38.7], [-14.46, 2.89, 38.34], [-18.74, 5.66, 37.98], [-17.71, 3.28, 36.1], [-16.8, 0.51, 36.1], [-18.73, 5.6, 34.17], [-14.45, 2.89, 33.84], [-16.4, 1.86, 33.57], [-17.43, 4.06, 31.58], [-18.25, 0.74, 31.63], [-0.04, 0.4, 43.13], [-17.55, 3.87, 42.92], [-19.51, 2.85, 42.48], [-20.56, 5.15, 40.57], [-21.48, 1.77, 40.63], [-19.53, 2.76, 38.7], [-17.58, 3.77, 38.34], [-0.05, 0.37, 37.98], [-20.82, 4.13, 36.1], [-19.87, 1.39, 36.08], [-0.04, 0.35, 34.19], [-17.58, 3.74, 33.84], [-19.52, 2.69, 33.48], [-20.63, 5.03, 31.63], [-21.58, 1.78, 31.57], [-3.15, 1.28, 43.13], [-20.66, 4.75, 42.92], [-0.83, 3.73, 42.48], [-1.87, 6.03, 40.57], [-2.8, 2.65, 40.63], [-0.85, 3.64, 38.7], [-20.69, 4.65, 38.34], [-3.17, 1.25, 37.98], [-2.16, 5.03, 36.08], [-1.23, 2.25, 36.1], [-3.17, 1.23, 34.13], [-20.67, 4.62, 33.86], [-0.83, 3.61, 33.58], [-1.83, 6.0, 31.67], [-2.38, 2.82, 31.4], [-6.26, 2.16, 43.13], [-1.98, 5.63, 42.92], [-3.94, 4.61, 42.48], [-4.99, 0.75, 40.57], [-5.91, 3.53, 40.63], [-3.97, 4.52, 38.7], [-2.01, 5.53, 38.34], [-6.28, 2.13, 37.98], [-5.24, 5.95, 36.05], [-4.35, 3.17, 36.03], [-6.29, 2.17, 34.1], [-2.03, 5.5, 33.87], [-4.02, 4.48, 33.25], [-4.87, 1.0, 31.55], [-6.27, 3.61, 31.47], [-9.38, 3.04, 43.13], [-5.09, 0.35, 42.92], [-7.06, 5.49, 42.48], [-8.1, 1.63, 40.57], [-9.02, 4.41, 40.63], [-7.08, 5.4, 38.7], [-5.12, 0.25, 38.34], [-9.39, 3.01, 37.98], [-8.34, 0.66, 36.1], [-7.41, 4.03, 36.07], [-9.39, 3.04, 34.19], [-5.12, 0.27, 33.76], [-7.08, 5.45, 33.53], [-8.34, 1.45, 31.54], [-9.06, 4.5, 31.56], [-12.49, 3.92, 43.13], [-8.21, 1.23, 42.92], [-10.17, 0.21, 42.48], [-11.21, 2.51, 40.57], [-12.14, 5.29, 40.63], [-10.19, 0.12, 38.7], [-8.24, 1.13, 38.34], [-12.51, 3.9, 37.98], [-11.49, 1.51, 36.11], [-10.53, 4.92, 36.12], [-12.52, 3.89, 34.26], [-8.24, 1.16, 33.83], [-10.2, 0.13, 33.63], [-11.24, 2.53, 31.73], [-11.87, 5.26, 31.59]], "largest_force_eV_per_A": 0.031}, "notes_on_the_results": {"warnings": ["The joined cell has rearranged, moving an atom of Al in AlSb by 1.8 Å, and another search could end elsewhere.", "The crystals have begun to react or mix, and the values include that. These atoms have lost at least half of their shortest bonds to their own crystal, and are bonded to the other: 1 Sb of AlSb (from Al to Al)."]}, "run_times": ["structure search with the learned potential PET-MAD and D3 (215 atoms): 431 s on 16 vCPUs (AMD EPYC).", "r²SCAN+rVV10 potentials and edges of a bulk crystal in our DFT code (2 atoms): 8 s on 16 vCPUs (AMD EPYC).", "HSE06 band edges of a bulk crystal in our DFT code (2 atoms): 15 s on 16 vCPUs (AMD EPYC).", "r²SCAN+rVV10 relaxation of a slab in our DFT code, 5 runs (105 to 215 atoms): 188 to 2,599 s each on 16 vCPUs (AMD EPYC, Intel Xeon).", "r²SCAN+rVV10 single point of a slab in our DFT code, 2 runs (215 atoms): 272 to 445 s each on 60 vCPUs (AMD EPYC, Intel Xeon).", "r²SCAN+rVV10 single point of a slab in our DFT code, 3 runs (105 to 110 atoms): 103 to 144 s each on 16 vCPUs (AMD EPYC)."]}